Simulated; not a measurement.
{"series": "Wet etching of B(OH)₂–OSi(OH)₃ by HF", "what_changes": "the number of explicit waters", "about": "These values are gathered from the members' own records, and the series may have further members that aren't given here. A pair of members is compared in the methods that have both. The methods disagree on it if two put it in opposite orders, each by more than any stated margin, and it's otherwise too close to tell if one is within that margin. Signs are counted likewise. A percentage is null where the mean size is within the margin. Agreement between methods doesn't show that they're right.", "quantities": [{"quantity": "the free-energy barrier at 25 °C, in kJ/mol, as the largest rise from the separate reactants, their complex or an intermediate", "methods_and_checks": ["Each cluster is a free molecule, whose name gives the bond that breaks after a dash, or as atoms 1 and 2 of its SMILES, and one step's rate isn't a film's etch rate. The functionals' values are def2-TZVPD single points by PySCF 2.15.1, in SMD water unless another continuum is named, on B3LYP-D4's structures, which a learned potential proposed, and with B3LYP-D4's vibrations. Any CCSD(T) is Psi4 1.11's DLPNO, with MP2's correction to the basis limit and ωB97M-V's solvation. The separate reactants are the cluster alone, and the etchant with its waters, each at 1 mol/L but for water, which is pure. Every method's barrier is along the path whose top is the lowest found by ωB97M-V, though it may start from a minimum beside that path, and every method's highest free energy is on that same path, which needn't be the lowest by the other methods. These calculations missed their check against measurements. ωB97M-V's barriers are 13 kJ/mol (17%) off on average for molecules in water, and order 49 of 53 clearly different pairs rightly, but its differences are about as far off as the measured ones are large. Against films' etch rates it's 27 kJ/mol (30%) off for Si, Ge and their compounds, and 44 (54%) too low for metals' oxides. It orders only 24 of 35 clear pairs of films rightly, and wrongly makes nitride faster than silica in dilute HF, and Ge slower than Si in H₂O₂."], "members": [{"member": "no further water molecules", "note": "Associative.", "ωB97M-V": 101.9, "PBE0-D3(BJ)": 97.7, "r²SCAN-D4": 91.3, "LC-ωPBE-D3(BJ)": 98.8, "CCSD(T)": 111.4, "ωB97M-V in C-PCM": 105.3}, {"member": "1 further water molecule", "note": "Associative.", "ωB97M-V": 66.5, "PBE0-D3(BJ)": 68.9, "r²SCAN-D4": 60.5, "LC-ωPBE-D3(BJ)": 69.2, "CCSD(T)": 75.0, "ωB97M-V in C-PCM": 76.9}, {"member": "2 further water molecules", "note": "Associative.", "ωB97M-V": 57.7, "PBE0-D3(BJ)": 57.6, "r²SCAN-D4": 46.9, "LC-ωPBE-D3(BJ)": 62.8, "CCSD(T)": 69.7, "ωB97M-V in C-PCM": 62.4}, {"member": "3 further water molecules", "note": "Associative.", "ωB97M-V": 50.6, "PBE0-D3(BJ)": 47.3, "r²SCAN-D4": 41.0, "LC-ωPBE-D3(BJ)": 52.5, "CCSD(T)": 60.1, "ωB97M-V in C-PCM": 50.1}, {"member": "4 further water molecules", "note": "Associative.", "ωB97M-V": 49.6, "PBE0-D3(BJ)": 48.2, "r²SCAN-D4": 38.7, "LC-ωPBE-D3(BJ)": 53.4, "ωB97M-V in C-PCM": 56.7}, {"member": "6 further water molecules", "note": "Associative.", "ωB97M-V": 40.0, "PBE0-D3(BJ)": 43.5, "r²SCAN-D4": 32.3, "LC-ωPBE-D3(BJ)": 48.9, "ωB97M-V in C-PCM": 50.6}], "agreement": {"margin": 4.0, "all methods": {"on_each_member's_sign": {"agree": 6, "disagree": 0}, "on_each_pair's_order": {"agree": 13, "disagree": 0, "too_close_to_tell": 2}}, "PBE0-D3(BJ) against ωB97M-V": {"on_each_member's_sign": {"agree": 6, "disagree": 0}, "on_each_pair's_order": {"agree": 13, "disagree": 0, "too_close_to_tell": 2}, "mean_difference": -0.517, "mean_absolute_difference_as_percent_of_the_mean_size": 4.1, "mean_absolute_difference_in_changes_between_members_as_percent_of_their_mean_size": 15.5}, "r²SCAN-D4 against ωB97M-V": {"on_each_member's_sign": {"agree": 6, "disagree": 0}, "on_each_pair's_order": {"agree": 14, "disagree": 0, "too_close_to_tell": 1}, "mean_difference": -9.27, "mean_absolute_difference_as_percent_of_the_mean_size": 15.2, "mean_absolute_difference_in_changes_between_members_as_percent_of_their_mean_size": 9.5}, "LC-ωPBE-D3(BJ) against ωB97M-V": {"on_each_member's_sign": {"agree": 6, "disagree": 0}, "on_each_pair's_order": {"agree": 13, "disagree": 0, "too_close_to_tell": 2}, "mean_difference": 3.22, "mean_absolute_difference_as_percent_of_the_mean_size": 7.0, "mean_absolute_difference_in_changes_between_members_as_percent_of_their_mean_size": 19.2}, "ωB97M-V in C-PCM against ωB97M-V": {"on_each_member's_sign": {"agree": 6, "disagree": 0}, "on_each_pair's_order": {"agree": 13, "disagree": 0, "too_close_to_tell": 2}, "mean_difference": 5.95, "mean_absolute_difference_as_percent_of_the_mean_size": 10.0, "mean_absolute_difference_in_changes_between_members_as_percent_of_their_mean_size": 21.5}, "CCSD(T) against ωB97M-V": {"on_each_member's_sign": {"agree": 4, "disagree": 0}, "on_each_pair's_order": {"agree": 6, "disagree": 0}, "mean_difference": 9.88, "mean_absolute_difference_as_percent_of_the_mean_size": 14.3, "mean_absolute_difference_in_changes_between_members_as_percent_of_their_mean_size": 6.5}}}, {"quantity": "the path's highest free energy above the separate reactants at 25 °C, in kJ/mol", "methods_and_checks": ["Each cluster is a free molecule, whose name gives the bond that breaks after a dash, or as atoms 1 and 2 of its SMILES, and one step's rate isn't a film's etch rate. The functionals' values are def2-TZVPD single points by PySCF 2.15.1, in SMD water unless another continuum is named, on B3LYP-D4's structures, which a learned potential proposed, and with B3LYP-D4's vibrations. Any CCSD(T) is Psi4 1.11's DLPNO, with MP2's correction to the basis limit and ωB97M-V's solvation. The separate reactants are the cluster alone, and the etchant with its waters, each at 1 mol/L but for water, which is pure. Every method's barrier is along the path whose top is the lowest found by ωB97M-V, though it may start from a minimum beside that path, and every method's highest free energy is on that same path, which needn't be the lowest by the other methods. These calculations missed their check against measurements. ωB97M-V's barriers are 13 kJ/mol (17%) off on average for molecules in water, and order 49 of 53 clearly different pairs rightly, but its differences are about as far off as the measured ones are large. Against films' etch rates it's 27 kJ/mol (30%) off for Si, Ge and their compounds, and 44 (54%) too low for metals' oxides. It orders only 24 of 35 clear pairs of films rightly, and wrongly makes nitride faster than silica in dilute HF, and Ge slower than Si in H₂O₂."], "members": [{"member": "no further water molecules", "ωB97M-V": 101.9, "PBE0-D3(BJ)": 97.7, "r²SCAN-D4": 91.3, "LC-ωPBE-D3(BJ)": 98.8, "CCSD(T)": 111.4, "ωB97M-V in C-PCM": 105.3}, {"member": "1 further water molecule", "ωB97M-V": 66.5, "PBE0-D3(BJ)": 68.9, "r²SCAN-D4": 60.5, "LC-ωPBE-D3(BJ)": 69.2, "CCSD(T)": 75.0, "ωB97M-V in C-PCM": 76.9}, {"member": "2 further water molecules", "ωB97M-V": 57.7, "PBE0-D3(BJ)": 57.6, "r²SCAN-D4": 46.9, "LC-ωPBE-D3(BJ)": 62.8, "CCSD(T)": 69.7, "ωB97M-V in C-PCM": 62.4}, {"member": "3 further water molecules", "ωB97M-V": 50.6, "PBE0-D3(BJ)": 47.3, "r²SCAN-D4": 41.0, "LC-ωPBE-D3(BJ)": 52.5, "CCSD(T)": 60.1, "ωB97M-V in C-PCM": 50.1}, {"member": "4 further water molecules", "ωB97M-V": 49.6, "PBE0-D3(BJ)": 48.2, "r²SCAN-D4": 38.7, "LC-ωPBE-D3(BJ)": 53.4, "ωB97M-V in C-PCM": 56.7}, {"member": "6 further water molecules", "ωB97M-V": 40.0, "PBE0-D3(BJ)": 43.5, "r²SCAN-D4": 32.1, "LC-ωPBE-D3(BJ)": 48.9, "ωB97M-V in C-PCM": 50.6}], "agreement": {"margin": 4.0, "all methods": {"on_each_member's_sign": {"agree": 6, "disagree": 0}, "on_each_pair's_order": {"agree": 13, "disagree": 0, "too_close_to_tell": 2}}, "PBE0-D3(BJ) against ωB97M-V": {"on_each_member's_sign": {"agree": 6, "disagree": 0}, "on_each_pair's_order": {"agree": 13, "disagree": 0, "too_close_to_tell": 2}, "mean_difference": -0.517, "mean_absolute_difference_as_percent_of_the_mean_size": 4.1, "mean_absolute_difference_in_changes_between_members_as_percent_of_their_mean_size": 15.5}, "r²SCAN-D4 against ωB97M-V": {"on_each_member's_sign": {"agree": 6, "disagree": 0}, "on_each_pair's_order": {"agree": 14, "disagree": 0, "too_close_to_tell": 1}, "mean_difference": -9.3, "mean_absolute_difference_as_percent_of_the_mean_size": 15.2, "mean_absolute_difference_in_changes_between_members_as_percent_of_their_mean_size": 9.3}, "LC-ωPBE-D3(BJ) against ωB97M-V": {"on_each_member's_sign": {"agree": 6, "disagree": 0}, "on_each_pair's_order": {"agree": 13, "disagree": 0, "too_close_to_tell": 2}, "mean_difference": 3.22, "mean_absolute_difference_as_percent_of_the_mean_size": 7.0, "mean_absolute_difference_in_changes_between_members_as_percent_of_their_mean_size": 19.2}, "ωB97M-V in C-PCM against ωB97M-V": {"on_each_member's_sign": {"agree": 6, "disagree": 0}, "on_each_pair's_order": {"agree": 13, "disagree": 0, "too_close_to_tell": 2}, "mean_difference": 5.95, "mean_absolute_difference_as_percent_of_the_mean_size": 10.0, "mean_absolute_difference_in_changes_between_members_as_percent_of_their_mean_size": 21.5}, "CCSD(T) against ωB97M-V": {"on_each_member's_sign": {"agree": 4, "disagree": 0}, "on_each_pair's_order": {"agree": 6, "disagree": 0}, "mean_difference": 9.88, "mean_absolute_difference_as_percent_of_the_mean_size": 14.3, "mean_absolute_difference_in_changes_between_members_as_percent_of_their_mean_size": 6.5}}}]}